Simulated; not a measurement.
{"property": "local vibrational modes of a defect", "host": "cubic BN", "formula": "BN", "defect": "an interstitial N", "symbol": "N_i", "charge": "+1", "space_group_of_the_host": "F-43m", "series": ["Local modes of an interstitial atom in cubic BN", "Local modes of N_i in cubic BN, by charge", "Local modes of N_i(+1) across hosts"], "method": "Every value is calculated by DFT, and not measured, in the plane-wave PAW program VASP 6.6.1, and is in the meta-GGA r²SCAN unless it's under another method's name. The cell has 96 sites, on the lattice of r²SCAN in our DFT code, with one mean-value k-point, a cutoff of 500 eV and the PAW files B_GW and N_GW_new. Its charge has a uniform background, and its forces no correction for that. Each run began with a rough one in PBEsol, from neutral atoms, whose mismatch in charge can set off a BRMIX warning there. The form and spin that it starts from were the lowest at this charge in HSE06, in a search of many sites, shapes and spins in our DFT code, in which this charge is stable for some Fermi levels. That leaves out states whose carrier spreads into the host's bands. Such a search misses a lower form in about 4% of cases. r²SCAN relaxed that start, and moved the light atom (N#1) by ±0.02 Å along three axes. The other force constants began as the perfect supercell's in r²SCAN, with guessed springs for new bonds. Those that a local mode needs were then calculated, by further moves along it, until at least 95% of it lay along calculated moves. That analysis is by our own code. To compare methods, the screened hybrid HSE06 and the GGAs PBEsol and RPBE were each set to relax the defect in that cell, and to move it there along the highest of those modes, up to three (only the highest of a degenerate set), allowing for a small change in their shape. All keep that one lattice. Each method's own would change its values. There is no dispersion term, spin–orbit coupling, temperature or zero-point expansion of the lattice.", "lab_check": "For modes of heavier atoms, r²SCAN passed a check against 45 measured lines in semiconductors, with none in an oxide. It found no mode for one. Its harmonic values of the rest were 2.0% off on average and 9% at worst, and its changes between defects in one host were 8% off, with the right sign in 269 of the 270 that were over 3%. HSE06 was about 2% off, and PBEsol and RPBE 3 to 4% too low. Over both H and heavier atoms, 45 isotope shifts were 4.6% off. Most of the measured lines were read in abstracts, reviews and tables, and no mode in a gap of the host's bands was among them.", "known_error": "In 95 defects in oxides, nitrides and other crystals with wide gaps, a cell of about twice this size changed local modes by 0.5% on average and 2.6% at most, but for one that relaxed otherwise. A 2×2×2 k-mesh changed those of about 120 defects by 0.2% on average and 3% at most. Harder PAW files at 950 eV changed 115 defects' modes by 0.5% on average and 7% at most. Moving every atom changed three defects' by at most 0.2%. A mode near a band's edge can count as local in one cell and not in another, and one can be missed if it's weakly localised, above all in a gap, or if it lies mostly on a displaced neighbour. Under 1,000 cm⁻¹ HSE06's values, which come from its forces, are now and then rough. ", "definitions": "A local mode here lies outside the perfect crystal's phonon bands (over 1% above their top, or in a gap and 2.5% clear of them), and has at least 30% of its kinetic energy on the light atoms and their neighbours. The defect's other atoms may have modes of their own, which are given apart, and only where they were calculated and lie over 2% above the bands. The point group is that of the atoms within about 3 Å of the defect, to 0.05 Å. Modes that it makes degenerate are given as one, at their mean, since the cell's shape and its k-points can split them, and can lower the point group too. Wavenumbers are harmonic unless they're called anharmonic, and are for each element's commonest isotope. Whether a mode shows in infrared absorption or Raman scattering isn't calculated. A light atom's force constants and own wavenumbers are with every other atom held, along its three principal axes, and aren't lines of a spectrum. Its quartiles are those of the wavenumbers among which its kinetic energy along that axis is shared once all atoms move. Inside the host's bands these are rough, since they rest mostly on the perfect crystal's force constants, and are no sharp lines. A small v is a vacancy.", "structure_in_r²SCAN": {"shape": "One N lies 0.62 Å from a 4-fold site of N, with 1 N at 1.24 Å and 2 B at 1.48 Å. Of the host's other atoms, these have drawn apart: B–N from 1.56 to 2.24 Å and B–N from 1.56 to 2.22 Å.", "point_group": "D2d", "atoms_Å": {"N#1": "0.000 0.000 0.000", "N#2": "-0.002 0.009 -1.241", "B#3": "0.981 -0.982 0.506", "B#4": "-0.988 0.988 0.495"}, "largest_force_left_eV/Å": 0.01}, "electrons_in_r²SCAN": {"net_spin_μB": 2, "moments_in_the_atoms'_spheres_μB": {"N#1": 0.62, "N#2": 0.62}, "least_gap_within_one_spin_at_the_k_point_eV": 2.01, "energies_of_other_net_spins_above_it_unrelaxed_eV": {"0 μB, with every electron paired (opposed spins weren't tried, and may lie lower)": 1.07, "4 μB": 5.41}}, "top_of_the_host's_phonon_bands_in_r²SCAN": "1312 cm⁻¹, from the force constants of a perfect cell of 216 sites. Those lack the long-range field of the longest longitudinal optical waves, which may lie higher, or in a gap. Without that field a gap among the optical bands can also close, and a mode in it then isn't listed.", "local_modes": [{"r²SCAN_wavenumber_cm⁻¹": 1692, "degeneracy": 1, "lies": "29% above the host's phonon bands", "motion": "It mainly stretches N#2–N#1.", "shares_of_its_kinetic_energy": {"N#1": 0.49, "N#2": 0.49}, "moves_for_a_longest_of_1": {"N#1": "0.01 -0.01 1.00", "N#2": "0.00 0.01 -1.00"}, "changes_of_bonds_with_those_moves": {"N#1–N#2": 2.0, "N#1–B#3": -0.34, "N#1–B#4": -0.29}, "direction_of_N#1's_move": "1° from a ⟨100⟩ direction", "isotopes_in_r²SCAN": [{"change": "¹⁵N in place of ¹⁴N at N#1", "wavenumber_cm⁻¹": 1664, "shift_cm⁻¹": -27.8}, {"change": "¹⁵N in place of ¹⁴N at N#2", "wavenumber_cm⁻¹": 1664, "shift_cm⁻¹": -27.7}], "by_method_cm⁻¹": {"r²SCAN": 1692, "HSE06": 1729, "PBEsol": 1677, "RPBE": 1669}, "methods'_range_as_%_of_their_mean": 3.6}], "light_atoms_in_r²SCAN": [{"atom": "N#1", "neighbours_Å": {"N#2": 1.241, "B#3": 1.478, "B#4": 1.482}, "principal_axes": [{"axis": "0.01 -0.02 1.00", "force_constant_eV/Å²": 84.5, "own_wavenumber_cm⁻¹": 1281, "quartiles_cm⁻¹": [540, 1150, 1690]}, {"axis": "-0.70 0.71 0.02", "force_constant_eV/Å²": 40.8, "own_wavenumber_cm⁻¹": 890, "quartiles_cm⁻¹": [510, 890, 1140]}, {"axis": "0.71 0.70 0.00", "force_constant_eV/Å²": 16.2, "own_wavenumber_cm⁻¹": 561, "quartiles_cm⁻¹": [410, 540, 590]}]}], "bonds_by_method_Å": {"N#1–N#2": {"r²SCAN": 1.241, "HSE06": 1.236, "PBEsol": 1.246, "RPBE": 1.248}}, "host_crystal": {"primitive_cell_Å": ["1.8049 -1.8049 0.0000", "-1.8049 0.0000 -1.8049", "1.8049 1.8049 0.0000"], "supercell_matrices": {"96 sites": [[2, -2, 0], [4, 3, 3], [-2, 1, 3]]}}, "run_times": ["r²SCAN relaxation, force constants and local modes, in VASP, in the small cell (97 atoms): 866 s on 16 vCPUs (AMD EPYC).", "HSE06 relaxation and displacements, in VASP, in the small cell (97 atoms): 885 s on 32 vCPUs (AMD EPYC).", "PBEsol relaxation and displacements, in VASP, in the small cell (97 atoms): 262 s on 16 vCPUs (AMD EPYC).", "RPBE relaxation and displacements, in VASP, in the small cell (97 atoms): 328 s on 16 vCPUs (Intel Xeon).", "r²SCAN single point at another spin, in VASP, in the small cell, 2 runs (97 atoms): 95 to 130 s each on 16 vCPUs (AMD EPYC, Intel Xeon)."]}